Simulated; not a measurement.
{"formula": "Mg2RhIn3", "space_group": "P6_3/mmc", "property": "Bader charges", "method": {"name": "r²SCAN, with Bader's analysis of the density", "program": "our DFT code", "known_error": "In our tests on over 100 crystals, our DFT code's and VASP's mean charges of an element differed by 0.01 e in the median, and by about 0.3 e at most, in perchlorates, where our DFT code's match a calculation with all the electrons."}, "notes": ["A Bader charge is not an oxidation state: in a salt it's usually smaller, and in an alloy it also counts how the atoms share the space.", "Our own script averages the atoms' charges, and gives any maximum of the density on a bond between two like atoms of a non-metal or metalloid to those atoms.", "Electrons between the atoms, as in an electride, count as an atom's unless the density has a maximum there."], "structure": {"cell": {"a": 5.794, "c": 8.677}, "sites": [["Mg", "4f", "1/3", "2/3", 0.0566], ["Rh", "2a", 0, 0, 0], ["In", "6h", 0.8327, 0.6654, 0.25]], "relaxed_in": "r²SCAN", "starting_structure": "a guess, made by putting other elements into a known structure and scaling its cell"}, "values": {"mean_charges_e": {"Mg": 1.49, "Rh": -1.38, "In": -0.54}, "mean_basin_volumes_Å3": {"Mg": 8.3, "Rh": 27.3, "In": 27.4}}, "ground_state": {"method": "r²SCAN", "program": "our DFT code", "energy_above_hull_meV_per_atom": 158, "magnetic_order": "none"}, "notes_on_the_results": {"notes": ["The remaining notes are on the crystal's structure and ground state.", "The crystal lies 158 meV per atom above another structure of this formula, one built by analogy with a form of CeMgRhIn₃, in space group Pmma."]}, "run_times": {"this_property": ["Our DFT code, r²SCAN single point with Bader charges (12 atoms, 486 k-points): 59 s on 4 vCPUs (Intel Xeon)."]}}